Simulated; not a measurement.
{"material": "R-3m LiPb(11-20) on Immm K₂PtS₂(011)", "family": "metals on semiconductors and insulators", "design": {"substrate": "K2PtS2", "film": "LiPb", "fit": 1}, "method": "One abrupt interface between two stoichiometric slabs in vacuum, at 0 K, with the film strained to the substrate. Indices are on the axes of each space group's standard setting. Each crystal was relaxed beforehand in r²SCAN+rVV10 in VASP. The learned potential PET-MAD ranked its faces and endings, and with D3 chose the arrangement, and but for magnetic metals and some other magnets set the film's thinning and inner displacements and each slab's far face, which DFT holds as they are. r²SCAN+rVV10 in our DFT code (PAW, 480 eV, dipole correction) relaxed up to 6 Å on each side of the interface, and the same atoms of each slab alone, for up to three pairs of endings. The values are those of the pair with the highest work of separation less the cost of its two cuts, which is the potential's less what the bare slabs gain in DFT. Band edges are those of the unstrained bulk crystals in HSE06, plus any spin–orbit shift from r²SCAN in VASP, lined up by the atoms' potentials in each slab's middle, and followed to the interface along any field there.", "check_against_measurements": {"summary": "The barriers were compared with published measurements on 249 pairs, whatever face was measured and with a pair's two barriers related by its measured gap, and were 0.45 eV off for electrons and 0.53 for holes (root mean square), with the largest misses on wide gaps. Their differences between two substrates under one metal beat predicting none, though for electrons only narrowly without the gaps of over 5 eV, but those between two metals on one substrate didn't: they were 0.44 eV off against 0.38, though 70% of those measured at 0.2 eV or more had the right sign. The works were compared with those of 62 pairs, mostly from liquid drops on ceramics or glass and then raised by 28% (the median by which the solid metals' calculated surface energies exceed their liquids' measured surface tensions), and were 0.76 J/m² too high on average, most of all on nitrides, SiC and diamond, and their differences were worse than predicting none (1.04 against 0.54 J/m²). The dipole is unchecked. Where two metals' barriers were calculated to differ by 0.65 eV or more, the measured difference was typically a third of that, so a ranking of metals is the calculation's, and may not hold in real contacts. The 25 electron barriers that were calculated at 0.6 eV or less, with 1.5 eV or more for holes, were 0.5 eV too low on average. About a fifth of the library was added after this comparison: most of its magnets, ordered alloys and semimetals, every crystal of over 24 atoms, and those with Pr, Nd or a noble gas. Eleven electron barriers with those metals, seven of them Cr's, were then 0.77 eV off, or 0.43 without Cr on BN, which was 2.2 eV too low. Three more were stopped unfinished.", "properties": {"electron barrier": {"bar": "missed, with an error in a change of substrate of 0.63 eV, against a bar of 0.40 and 1.31 for predicting no change", "least_change_taken_as_resolved": "0.65 eV"}, "hole barrier": {"bar": "missed, with an error in a change of substrate of 0.80 eV, against a bar of 0.40 and 1.71 for predicting no change", "least_change_taken_as_resolved": "0.8 eV"}}, "failed": {"a barrier's change between two metals on one substrate": "an error of 0.44 eV, against a bar of 0.40 and 0.38 for predicting no change", "work of separation": "an error in a change of 1.04 J/m², against a bar of 0.45 and 0.54 for predicting no change"}}, "known_limit": "Against measurements of liquid metals on crystals with a gap, this method's works of separation did worse than predicting no change. They are those of ideal, clean faces, and can be many times the measured ones, above all on diamond, SiC and nitrides. Our DFT code often warns that a k-mesh, which is shifted off Γ, lacks the crystal's symmetry. For 107 bulk crystals with that warning, the HSE06 gaps were within 0.1 eV of VASP's. Its effect on the slabs is untested.", "warnings": ["Nothing tests how far the two crystals would react in time, or whether this interface could be grown. Other faces, endings or oxygen contents can give very different values."], "caution": "Some of these results are doubtful; see the notes after them.", "substrate": {"formula": "K2PtS2", "space_group": "Immm", "lattice_lengths_A": [3.61, 7.057, 9.307], "face": "(011)", "cells_in_the_ending": 1, "outer_planes_before_relaxing": "K, S at 0.5 Å, Pt at 1.7 Å, S at 3.0 Å", "on_the_relaxed_bare_face": "each element's outermost atom lies at a depth of 0.0 Å for K, 0.3 Å for S and 1.6 Å for Pt", "hse06_gap_eV": 2.4, "r2scan_rvv10_gap_without_spin_orbit_coupling_eV": 1.49, "spin_orbit_coupling_included": true, "bare_ionisation_energy_eV": 3.67, "bare_electron_affinity_eV": 1.26}, "film": {"formula": "LiPb", "space_group": "R-3m", "lattice_lengths_A": [4.973, 4.973, 6.115], "face": "(11-20)", "cells_in_the_ending": 1, "outer_planes_before_relaxing": "LiPb, LiPb at 2.5 Å", "on_the_relaxed_bare_face": "each element's outermost atom lies at a depth of 0.0 Å for Li and 0.1 Å for Pb", "note": "The lattice lengths are the unstrained crystal's, and the bare levels the strained film's.", "bare_work_function_eV": 3.74}, "fit": "5 cells of LiPb(11-20) on 4 of K₂PtS₂(011), with [0001] along [11-1], in 84.3 Å² and 130 atoms; the film is strained by +0.1% and −4.0% in the plane and +2.4% along its normal", "values": {"electron_barrier_eV": 0.9, "hole_barrier_eV": 1.51, "work_of_separation_J_per_m2": 0.48, "shortest_distance_across_A": 2.45, "interface_dipole_eV": 1.58}, "standard_errors": {}, "definitions": {"electron_barrier_eV": "The substrate's conduction edge less the Fermi level.", "hole_barrier_eV": "The Fermi level less the substrate's valence edge.", "work_of_separation_J_per_m2": "The energy to part the interface into two relaxed slabs, with the film still strained.", "shortest_distance_across_A": "The shortest distance between an atom of the substrate and one of the film.", "interface_dipole_eV": "How far joining raises the film's levels against the substrate's, from where a common vacuum level puts them."}, "search": ["the learned potential PET-MAD, with D3's dispersion, relaxed 32 placings, and has a work of separation of 0.58 J/m² for this one", "K₂PtS₂ ends, before relaxing and in one cell of its face, in K, S at 0.5 Å, Pt at 1.7 Å, S at 3.0 Å", "LiPb ends, before relaxing and in one cell of its face, in LiPb, LiPb at 2.5 Å"], "other_endings": [], "bonding": "shortest distance across 2.45 Å (Li–S, the film's atom first); contacts within 1.17 times their covalent radii and 0.7 Å of both atoms' shortest: Li–S 3.6 per nm² at 2.45–2.48 Å, Li–K 2.4 per nm² at 3.26–3.51 Å, Pb–K 7.1 per nm² at 3.50–3.95 Å", "structure": {"cell_A": [[1.805, 5.84, 0.0], [-12.635, 5.84, 0.0], [0.0, 0.0, 48.0]], "symbols": "K S Pt S K K S Pt S K K S Pt S K K S Pt S K K S Pt S K K S Pt S K K S Pt S K K S Pt S K K S Pt S K K S Pt S K K S Pt S K K S Pt S K K S Pt S K K S Pt S K K S Pt S K K S Pt S K Li Pb Li Pb Li Pb Li Pb Li Pb Li Pb Li Pb Li Pb Li Pb Li Pb Li Pb Li Pb Li Pb Li Pb Li Pb Li Pb Li Pb Li Pb Li Pb Li Pb Li Pb Li Pb Li Pb Li Pb Li Pb", "substrate_atoms": 80, "positions_from_the_learned_potential_A": [[-9.03, 7.13, 7.44], [-7.22, 9.7, 7.8], [-9.03, 10.58, 9.05], [-9.03, 5.67, 10.27], [-7.22, 8.32, 10.8], [-10.83, 5.43, 12.92], [-9.03, 8.06, 13.43], [-7.22, 8.99, 14.65], [-9.03, 9.92, 15.88], [-9.03, 6.71, 16.38], [-7.22, 9.7, 18.55], [-7.22, 6.49, 19.05], [-9.03, 7.42, 20.28], [-7.22, 8.34, 21.5], [-10.83, 5.14, 22.01], [-9.03, 8.07, 24.12], [-9.07, 4.87, 24.68], [-7.23, 5.75, 25.89], [-8.99, 6.69, 27.14], [-7.16, 9.24, 27.55], [-5.42, 7.13, 7.44], [-5.42, 3.86, 7.8], [-7.23, 4.74, 9.05], [-5.42, 5.67, 10.27], [-3.61, 8.32, 10.8], [-7.22, 5.43, 12.92], [-5.42, 8.06, 13.43], [-5.42, 3.15, 14.65], [-7.22, 4.08, 15.88], [-5.42, 6.71, 16.38], [-5.42, 3.86, 18.55], [-3.61, 6.49, 19.05], [-5.42, 7.42, 20.28], [-5.42, 2.5, 21.5], [-7.22, 5.14, 22.01], [-5.44, 8.05, 24.11], [-5.41, 4.87, 24.62], [-3.62, 5.76, 25.89], [-5.43, 6.56, 27.18], [-5.43, 3.27, 27.31], [-0.0, 1.29, 7.44], [-10.83, 9.7, 7.8], [-0.01, 4.74, 9.05], [-10.83, 11.51, 10.27], [-10.83, 8.32, 10.8], [-0.0, 5.43, 12.92], [-0.0, 2.22, 13.43], [-10.83, 8.99, 14.65], [-0.0, 4.08, 15.88], [-0.0, 0.87, 16.38], [-10.83, 9.7, 18.55], [-10.83, 6.49, 19.05], [-0.0, 1.58, 20.28], [-10.83, 8.34, 21.5], [-0.0, 5.14, 22.01], [0.02, 2.25, 24.11], [-10.83, 10.76, 24.68], [-10.83, 5.81, 25.95], [-0.02, 0.9, 27.16], [-10.79, 9.28, 27.49], [-1.81, 7.13, 7.44], [-1.81, 3.86, 7.8], [-3.62, 4.74, 9.05], [-1.81, 5.67, 10.27], [-1.81, 2.48, 10.8], [-3.61, 5.43, 12.92], [-3.61, 2.22, 13.43], [-1.81, 3.15, 14.65], [-3.61, 4.08, 15.88], [-1.81, 6.71, 16.38], [-1.81, 3.86, 18.55], [-0.0, 6.49, 19.05], [-1.81, 7.42, 20.28], [-1.81, 2.5, 21.5], [-3.61, 5.14, 22.01], [-3.59, 2.23, 24.09], [-1.79, 4.92, 24.62], [-0.0, 5.81, 25.91], [-1.82, 6.65, 27.17], [-1.82, 3.42, 27.34], [-7.05, 9.72, 40.56], [-7.95, 6.8, 40.55], [-9.58, 6.22, 37.99], [-7.23, 4.46, 38.08], [-7.05, 9.71, 35.51], [-7.95, 6.79, 35.51], [-9.59, 6.29, 32.99], [-7.18, 4.5, 32.93], [-7.16, 9.23, 30.82], [-8.13, 6.3, 30.19], [-2.36, 6.21, 40.56], [-3.26, 3.29, 40.55], [-4.88, 2.71, 37.99], [-0.73, 6.8, 38.08], [-2.35, 6.2, 35.51], [-3.25, 3.28, 35.51], [-4.78, 2.82, 33.11], [-0.75, 6.83, 32.58], [-2.14, 6.37, 29.56], [-3.32, 3.55, 30.52], [-5.61, 5.05, 40.56], [-4.7, 7.96, 40.55], [-6.33, 7.38, 37.99], [-3.98, 5.63, 38.08], [-5.6, 5.03, 35.51], [-4.7, 7.95, 35.51], [-6.36, 7.42, 33.0], [-3.99, 5.77, 32.76], [-5.41, 5.78, 29.44], [-4.49, 8.23, 30.65], [-10.3, 8.55, 40.56], [-11.2, 5.63, 40.55], [-11.02, 10.89, 37.99], [-8.68, 9.13, 38.08], [-10.29, 8.54, 35.51], [-11.2, 5.62, 35.51], [1.56, 5.09, 33.0], [-8.72, 9.21, 33.15], [-10.22, 8.29, 30.8], [-11.07, 5.3, 30.5], [-0.91, 1.54, 40.56], [-0.01, 4.46, 40.55], [-1.63, 3.88, 37.99], [-11.92, 7.96, 38.08], [-0.91, 1.53, 35.51], [-0.01, 4.45, 35.51], [-1.73, 3.96, 33.07], [0.58, 2.16, 32.98], [-0.59, 1.01, 29.52], [-0.07, 4.23, 30.55]], "relaxed_positions_A": [[-9.03, 7.13, 7.44], [-7.22, 9.7, 7.8], [-9.03, 10.58, 9.05], [-9.03, 5.67, 10.27], [-7.22, 8.32, 10.8], [-10.83, 5.43, 12.92], [-9.03, 8.06, 13.43], [-7.22, 8.99, 14.65], [-9.03, 9.92, 15.88], [-9.03, 6.71, 16.38], [-7.22, 9.7, 18.55], [-7.22, 6.49, 19.05], [-9.03, 7.42, 20.28], [-7.22, 8.34, 21.5], [-10.83, 5.14, 22.01], [-9.05, 8.09, 24.15], [-9.07, 4.89, 24.65], [-7.24, 5.77, 25.87], [-9.02, 6.72, 27.1], [-7.21, 9.31, 27.6], [-5.42, 7.13, 7.44], [-5.42, 3.86, 7.8], [-7.23, 4.74, 9.05], [-5.42, 5.67, 10.27], [-3.61, 8.32, 10.8], [-7.22, 5.43, 12.92], [-5.42, 8.06, 13.43], [-5.42, 3.15, 14.65], [-7.22, 4.08, 15.88], [-5.42, 6.71, 16.38], [-5.42, 3.86, 18.55], [-3.61, 6.49, 19.05], [-5.42, 7.42, 20.28], [-5.42, 2.5, 21.5], [-7.22, 5.14, 22.01], [-5.45, 8.06, 24.15], [-5.42, 4.85, 24.63], [-3.63, 5.77, 25.88], [-5.45, 6.59, 27.16], [-5.46, 3.31, 27.38], [-0.0, 1.29, 7.44], [-10.83, 9.7, 7.8], [-0.01, 4.74, 9.05], [-10.83, 11.51, 10.27], [-10.83, 8.32, 10.8], [0.0, 5.43, 12.92], [0.0, 2.22, 13.43], [-10.83, 8.99, 14.65], [0.0, 4.08, 15.88], [0.0, 0.87, 16.38], [-10.83, 9.7, 18.55], [-10.83, 6.49, 19.05], [0.0, 1.58, 20.28], [-10.83, 8.34, 21.5], [0.0, 5.14, 22.01], [0.01, 2.25, 24.14], [-10.86, 10.76, 24.66], [-10.85, 5.83, 25.9], [-0.04, 0.92, 27.14], [-10.8, 9.33, 27.53], [-1.81, 7.13, 7.44], [-1.81, 3.86, 7.8], [-3.62, 4.74, 9.05], [-1.81, 5.67, 10.27], [-1.81, 2.48, 10.8], [-3.61, 5.43, 12.92], [-3.61, 2.22, 13.43], [-1.81, 3.15, 14.65], [-3.61, 4.08, 15.88], [-1.81, 6.71, 16.38], [-1.81, 3.86, 18.55], [0.0, 6.49, 19.05], [-1.81, 7.42, 20.28], [-1.81, 2.5, 21.5], [-3.61, 5.14, 22.01], [-3.61, 2.23, 24.12], [-1.81, 4.92, 24.62], [-0.02, 5.83, 25.89], [-1.84, 6.68, 27.15], [-1.82, 3.46, 27.38], [-7.01, 9.65, 40.66], [-7.92, 6.73, 40.64], [-9.54, 6.15, 38.08], [-7.19, 4.39, 38.17], [-7.01, 9.64, 35.6], [-7.91, 6.72, 35.6], [-9.55, 6.28, 33.11], [-7.14, 4.5, 33.01], [-7.1, 9.28, 30.86], [-8.04, 6.35, 30.39], [-2.32, 6.15, 40.66], [-3.22, 3.23, 40.64], [-4.85, 2.64, 38.08], [-0.7, 6.73, 38.17], [-2.32, 6.14, 35.6], [-3.22, 3.22, 35.6], [-4.75, 2.85, 33.19], [-0.72, 6.84, 32.6], [-2.12, 6.38, 29.59], [-3.29, 3.52, 30.56], [-5.57, 4.98, 40.66], [-4.67, 7.9, 40.64], [-6.29, 7.32, 38.08], [-3.95, 5.56, 38.17], [-5.56, 4.97, 35.6], [-4.66, 7.89, 35.6], [-6.35, 7.42, 33.08], [-3.97, 5.78, 32.8], [-5.36, 5.81, 29.49], [-4.46, 8.21, 30.74], [-10.26, 8.48, 40.66], [-11.17, 5.56, 40.64], [-10.98, 10.82, 38.08], [-8.64, 9.07, 38.17], [-10.26, 8.47, 35.6], [-11.16, 5.55, 35.6], [1.58, 5.07, 33.07], [-8.67, 9.2, 33.2], [-10.15, 8.34, 30.83], [-11.02, 5.39, 30.6], [-0.88, 1.47, 40.66], [0.02, 4.39, 40.64], [-1.6, 3.81, 38.08], [-11.89, 7.9, 38.17], [-0.87, 1.46, 35.6], [0.03, 4.38, 35.6], [-1.72, 3.97, 33.15], [0.62, 2.13, 32.99], [-0.56, 1.03, 29.56], [-0.06, 4.24, 30.62]], "largest_force_eV_per_A": 0.017}, "notes_on_the_results": {"warnings": ["The joined cell has rearranged, moving an atom of Li in LiPb by 1.3 Å, and another search could end elsewhere."]}, "run_times": ["structure search with the learned potential PET-MAD and D3 (130 atoms): 131 s on 16 vCPUs (Intel Xeon).", "r²SCAN+rVV10 potentials and edges of a bulk crystal in our DFT code (5 atoms): 10 s on 16 vCPUs (Intel Xeon).", "HSE06 band edges of a bulk crystal in our DFT code (5 atoms): 16 s on 16 vCPUs (Intel Xeon).", "r²SCAN+rVV10 relaxation of a slab in our DFT code, 3 runs (50 to 130 atoms): 77 to 984 s each on 16 vCPUs (Intel Xeon).", "r²SCAN+rVV10 single point of a slab in our DFT code, 3 runs (50 to 130 atoms): 34 to 271 s each on 16 vCPUs (Intel Xeon)."]}